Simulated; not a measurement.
{"series": "Core-level shifts of the host's atoms around a guest on a site of Be next to an interstitial H in wurtzite BeO", "what_changes": "the guest and the charge, and with them at times the shape or the kind of site", "about": "These values are gathered from the members' own records, and the series may have further members that aren't given here. A pair of members is compared in the methods that have both. The methods disagree on it if two put it in opposite orders, each by more than any stated margin, and it's otherwise too close to tell if one is within that margin. Signs are counted likewise. A percentage is null where the mean size is within the margin. Agreement between methods doesn't show that they're right.", "quantities": [{"quantity": "the Be 1s shift of the defect's own Be, or else of the one whose bonds it changes most, or if our count of bonds finds none, of the one within 5.5 Å that has the largest initial-state shift, against its own site in the perfect crystal (or, if it's on none, the mean of the sites), in eV", "methods_and_checks": ["Each is a ΔSCF shift in VASP, with a whole core hole, on r²SCAN's structure in a cell of 224 sites, and is positive for a higher binding energy. A small v is a vacancy. This method missed its lab check: r²SCAN's shifts of hosts' atoms were a mean 56% off those measured for the same bonds at surfaces, at interfaces and in films, mostly too large at charged defects and too small at neutral ones, and its shifts of guests were 89% off. That of Si–H in silicon had the wrong sign, and no metal's line was checked. For Be 1s, r²SCAN's initial-state shifts are rough, and so are its screening parts. The whole shifts aren't affected."], "members": [{"member": "B_Be–H_i(-2)", "note": "The Be is on or near a site of its own, 1.9 Å from the nearest part of the defect, and has 3 O at 1.56 to 1.71 Å, 1 B at 1.85 Å and 1 Be at 2.09 Å.", "r²SCAN": -3.28, "HSE06": -3.28, "PBEsol": -3.16}, {"member": "Li_Be–H_i(0)", "note": "The Be is on or near a site of its own, 2.2 Å from the nearest part of the defect, and has 4 O at 1.62 to 1.72 Å and 1 Li at 2.16 Å. Another Be's initial-state shift in r²SCAN is the other way, +0.28 eV against this one's -0.08.", "r²SCAN": -0.11, "HSE06": -0.11, "PBEsol": -0.11}], "agreement": {"margin": 0.1, "all methods": {"on_each_member's_sign": {"agree": 2, "disagree": 0}, "on_each_pair's_order": {"agree": 1, "disagree": 0}}, "HSE06 against r²SCAN": {"on_each_member's_sign": {"agree": 2, "disagree": 0}, "on_each_pair's_order": {"agree": 1, "disagree": 0}, "mean_difference": 0.0, "mean_absolute_difference_as_percent_of_the_mean_size": 0.0, "mean_absolute_difference_in_changes_between_members_as_percent_of_their_mean_size": 0.0}, "PBEsol against r²SCAN": {"on_each_member's_sign": {"agree": 2, "disagree": 0}, "on_each_pair's_order": {"agree": 1, "disagree": 0}, "mean_difference": 0.06, "mean_absolute_difference_as_percent_of_the_mean_size": 3.5, "mean_absolute_difference_in_changes_between_members_as_percent_of_their_mean_size": 3.8}}}, {"quantity": "the O 1s shift of any O that is bonded to H, or else of the defect's own O, or else of the one whose bonds it changes most, or if our count of bonds finds none, of the one within 5.5 Å that has the largest initial-state shift, against its own site in the perfect crystal (or, if it's on none, the mean of the sites), in eV", "methods_and_checks": ["Each is a ΔSCF shift in VASP, with a whole core hole, on r²SCAN's structure in a cell of 224 sites, and is positive for a higher binding energy. A small v is a vacancy. This method missed its lab check: r²SCAN's shifts of hosts' atoms were a mean 56% off those measured for the same bonds at surfaces, at interfaces and in films, mostly too large at charged defects and too small at neutral ones, and its shifts of guests were 89% off. That of Si–H in silicon had the wrong sign, and no metal's line was checked."], "members": [{"member": "B_Be–H_i(-2)", "note": "The O is on or near a site of its own, 1.6 Å from the nearest part of the defect, and has 3 Be at 1.57 to 1.67 Å and 1 B at 1.59 Å.", "r²SCAN": -1.21, "HSE06": -1.19, "PBEsol": -1.15}, {"member": "B_Be–H_i(0)", "note": "The O is on or near a site of its own, 1.5 Å from the nearest part of the defect, and has 1 B at 1.52 Å and 3 Be at 1.67 to 1.73 Å. Another O shifts the other way, by -1.41 eV in r²SCAN.", "r²SCAN": 0.76, "HSE06": 0.78, "PBEsol": 0.75}, {"member": "Li_Be–H_i(0)", "note": "The O is on or near a site of its own, 1.0 Å from the nearest part of the defect, and has 1 H at 0.97 Å and 3 Be at 1.69 Å.", "r²SCAN": 1.98, "HSE06": 1.99, "PBEsol": 1.81}], "agreement": {"margin": 0.1, "all methods": {"on_each_member's_sign": {"agree": 3, "disagree": 0}, "on_each_pair's_order": {"agree": 3, "disagree": 0}}, "HSE06 against r²SCAN": {"on_each_member's_sign": {"agree": 3, "disagree": 0}, "on_each_pair's_order": {"agree": 3, "disagree": 0}, "mean_difference": 0.0167, "mean_absolute_difference_as_percent_of_the_mean_size": 1.3, "mean_absolute_difference_in_changes_between_members_as_percent_of_their_mean_size": 0.3}, "PBEsol against r²SCAN": {"on_each_member's_sign": {"agree": 3, "disagree": 0}, "on_each_pair's_order": {"agree": 3, "disagree": 0}, "mean_difference": -0.04, "mean_absolute_difference_as_percent_of_the_mean_size": 6.1, "mean_absolute_difference_in_changes_between_members_as_percent_of_their_mean_size": 7.2}}}]}